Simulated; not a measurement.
{"material": "Im-3m Fe(111) on P-3m1 La₂O₃(0001)", "family": "metals on semiconductors and insulators", "design": {"substrate": "La2O3", "film": "Fe", "fit": 1}, "method": "One abrupt interface between two stoichiometric slabs in vacuum, at 0 K, with the film strained to the substrate. Indices are on the axes of each space group's standard setting. Each crystal was relaxed beforehand in r²SCAN+rVV10 in VASP. The learned potential PET-MAD ranked its faces and endings, and with D3 chose the arrangement, and but for magnetic metals and some other magnets set the film's thinning and inner displacements and each slab's far face, which DFT holds as they are. r²SCAN+rVV10 in our DFT code (PAW, 480 eV, dipole correction) relaxed up to 6 Å on each side of the interface, and the same atoms of each slab alone, for up to three pairs of endings. The values are those of the pair with the highest work of separation less the cost of its two cuts, which is the potential's less what the bare slabs gain in DFT. Band edges are those of the unstrained bulk crystals in HSE06, plus any spin–orbit shift from r²SCAN in VASP, lined up by the atoms' potentials in each slab's middle, and followed to the interface along any field there.", "check_against_measurements": {"summary": "The barriers were compared with published measurements on 249 pairs, whatever face was measured and with a pair's two barriers related by its measured gap, and were 0.45 eV off for electrons and 0.53 for holes (root mean square), with the largest misses on wide gaps. Their differences between two substrates under one metal beat predicting none, though for electrons only narrowly without the gaps of over 5 eV, but those between two metals on one substrate didn't: they were 0.44 eV off against 0.38, though 70% of those measured at 0.2 eV or more had the right sign. The works were compared with those of 62 pairs, mostly from liquid drops on ceramics or glass and then raised by 28% (the median by which the solid metals' calculated surface energies exceed their liquids' measured surface tensions), and were 0.76 J/m² too high on average, most of all on nitrides, SiC and diamond, and their differences were worse than predicting none (1.04 against 0.54 J/m²). The dipole is unchecked. Where two metals' barriers were calculated to differ by 0.65 eV or more, the measured difference was typically a third of that, so a ranking of metals is the calculation's, and may not hold in real contacts. The 25 electron barriers that were calculated at 0.6 eV or less, with 1.5 eV or more for holes, were 0.5 eV too low on average. About a fifth of the library was added after this comparison: most of its magnets, ordered alloys and semimetals, every crystal of over 24 atoms, and those with Pr, Nd or a noble gas. Eleven electron barriers with those metals, seven of them Cr's, were then 0.77 eV off, or 0.43 without Cr on BN, which was 2.2 eV too low. Three more were stopped unfinished.", "properties": {"electron barrier": {"bar": "missed, with an error in a change of substrate of 0.63 eV, against a bar of 0.40 and 1.31 for predicting no change", "least_change_taken_as_resolved": "0.65 eV"}, "hole barrier": {"bar": "missed, with an error in a change of substrate of 0.80 eV, against a bar of 0.40 and 1.71 for predicting no change", "least_change_taken_as_resolved": "0.8 eV"}}, "failed": {"a barrier's change between two metals on one substrate": "an error of 0.44 eV, against a bar of 0.40 and 0.38 for predicting no change", "work of separation": "an error in a change of 1.04 J/m², against a bar of 0.45 and 0.54 for predicting no change"}}, "known_limit": "Against measurements of liquid metals on crystals with a gap, this method's works of separation did worse than predicting no change. They are those of ideal, clean faces, and can be many times the measured ones, above all on diamond, SiC and nitrides.", "warnings": ["Nothing tests how far the two crystals would react in time, or whether this interface could be grown. Other faces, endings or oxygen contents can give very different values."], "substrate": {"formula": "La2O3", "space_group": "P-3m1", "lattice_lengths_A": [3.924, 3.924, 6.077], "face": "(0001)", "cells_in_the_ending": 1, "outer_planes_before_relaxing": "O, La at 0.7 Å, O at 2.1 Å", "on_the_relaxed_bare_face": "each element's outermost atom lies at a depth of 0.0 Å for O and 0.6 Å for La", "hse06_gap_eV": 5.27, "r2scan_rvv10_gap_without_spin_orbit_coupling_eV": 4.18, "spin_orbit_coupling_included": true, "bare_ionisation_energy_eV": 6.37, "bare_electron_affinity_eV": 1.09}, "film": {"formula": "Fe", "space_group": "Im-3m", "lattice_lengths_A": [2.855, 2.855, 2.855], "face": "(111)", "cells_in_the_ending": 1, "outer_planes_before_relaxing": "Fe, Fe at 0.8 Å, Fe at 1.6 Å, Fe at 2.5 Å", "note": "The lattice lengths are the unstrained crystal's, and the bare levels the strained film's.", "bare_work_function_eV": 3.85}, "fit": "1 cell of Fe(111) on 1 of La₂O₃(0001), with [01-1] along [11-20], in 13.3 Å² and 29 atoms; the film is strained by −2.8% and −2.8% in the plane and +3.1% along its normal", "values": {"electron_barrier_eV": 1.56, "hole_barrier_eV": 3.72, "work_of_separation_J_per_m2": 2.14, "shortest_distance_across_A": 1.91, "interface_dipole_eV": 1.2}, "standard_errors": {}, "definitions": {"electron_barrier_eV": "The substrate's conduction edge less the Fermi level.", "hole_barrier_eV": "The Fermi level less the substrate's valence edge.", "work_of_separation_J_per_m2": "The energy to part the interface into two relaxed slabs, with the film still strained.", "shortest_distance_across_A": "The shortest distance between an atom of the substrate and one of the film.", "interface_dipole_eV": "How far joining raises the film's levels against the substrate's, from where a common vacuum level puts them."}, "search": ["the learned potential PET-MAD, with D3's dispersion, relaxed 32 placings, and has a work of separation of 3.30 J/m² for this one", "La₂O₃ ends, before relaxing and in one cell of its face, in O, La at 0.7 Å, O at 2.1 Å", "the potential has no spin, and was given Cr in place of Fe", "in the search, ferromagnetic Fe kept its bulk's structure throughout"], "other_endings": [], "bonding": "shortest distance across 1.91 Å (Fe–O, the film's atom first); contacts within 1.17 times their covalent radii and 0.7 Å of both atoms' shortest: Fe–O 7.5 per nm² at 1.91 Å, Fe–La 7.5 per nm² at 3.38 Å", "structure": {"cell_A": [[3.924, 0.0, 0.0], [-1.962, 3.398, 0.0], [0.0, 0.0, 43.2]], "symbols": "O La O La O O La O La O O La O La O Fe Fe Fe Fe Fe Fe Fe Fe Fe Fe Fe Fe Fe Fe", "substrate_atoms": 15, "positions_from_the_learned_potential_A": [[-0.0, 2.26, 6.93], [1.96, 1.13, 7.56], [0.0, 0.01, 9.1], [-0.0, 2.26, 10.59], [1.96, 1.13, 11.26], [-0.0, 2.27, 13.03], [1.96, 1.13, 13.69], [0.0, 0.0, 15.18], [-0.0, 2.27, 16.67], [1.96, 1.13, 17.33], [0.0, 2.27, 19.15], [1.96, 1.13, 19.74], [0.0, 0.0, 21.35], [-0.0, 2.26, 22.72], [1.96, 1.13, 23.42], [0.0, 2.27, 36.27], [1.97, 1.14, 35.42], [0.0, 0.01, 34.57], [0.0, 2.27, 33.72], [1.97, 1.14, 32.87], [0.0, 0.01, 32.02], [0.0, 2.27, 31.17], [1.97, 1.14, 30.32], [0.0, 0.01, 29.47], [0.0, 2.27, 28.62], [1.97, 1.14, 27.77], [0.0, 0.01, 26.92], [0.0, 2.27, 26.07], [1.97, 1.14, 25.22]], "relaxed_positions_A": [[-0.0, 2.26, 6.93], [1.96, 1.13, 7.56], [0.0, 0.01, 9.1], [-0.0, 2.26, 10.59], [1.96, 1.13, 11.26], [0.0, 2.27, 13.03], [1.96, 1.13, 13.69], [0.0, 0.0, 15.18], [0.0, 2.27, 16.67], [1.96, 1.13, 17.33], [0.0, 2.27, 19.11], [1.96, 1.13, 19.77], [0.0, 0.0, 21.27], [0.0, 2.27, 22.76], [1.96, 1.13, 23.36], [0.0, 2.27, 36.21], [1.96, 1.14, 35.36], [0.0, 0.0, 34.51], [0.0, 2.27, 33.66], [1.96, 1.14, 32.81], [0.0, 0.0, 31.96], [0.0, 2.27, 31.11], [1.96, 1.14, 30.3], [0.0, 0.0, 29.45], [0.0, 2.27, 28.61], [1.97, 1.13, 27.75], [0.0, 0.0, 26.85], [0.0, 2.27, 26.14], [1.96, 1.13, 25.27]], "largest_force_eV_per_A": 0.04}, "run_times": ["structure search with the learned potential PET-MAD and D3 (29 atoms): 79 s on 16 vCPUs (AMD EPYC).", "r²SCAN+rVV10 potentials and edges of a bulk crystal in our DFT code (5 atoms): 6 s on 16 vCPUs (AMD EPYC).", "HSE06 band edges of a bulk crystal in our DFT code (5 atoms): 7 s on 16 vCPUs (AMD EPYC).", "r²SCAN+rVV10 relaxation of a slab in our DFT code, 3 runs (14 to 29 atoms): 24 to 362 s each on 16 vCPUs (AMD EPYC).", "r²SCAN+rVV10 single point of a slab in our DFT code, 3 runs (14 to 29 atoms): 18 to 134 s each on 16 vCPUs (AMD EPYC)."]}